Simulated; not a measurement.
{"formula": "ScNi6Si6", "space_group": "P6/mmm", "property": "Bader charges", "method": {"name": "r²SCAN, with Bader's analysis of the density", "program": "our DFT code", "known_error": "In our tests on over 100 crystals, our DFT code's and VASP's mean charges of an element differed by 0.01 e in the median, and by about 0.3 e at most, in perchlorates, where our DFT code's match a calculation with all the electrons."}, "notes": ["Sites are numbered by element in the order of the structure's list, and are given only where an element's atoms differ by 0.05 e or more.", "A Bader charge is not an oxidation state: in a salt it's usually smaller, and in an alloy it also counts how the atoms share the space.", "Our own script averages the atoms' charges, and gives any maximum of the density on a bond between two like atoms of a non-metal or metalloid to those atoms.", "Electrons between the atoms, as in an electride, count as an atom's unless the density has a maximum there."], "values": {"mean_charges_e": {"Sc": 1.51, "Ni": -0.4, "Si": 0.15}, "charges_of_unlike_sites_e": {"Si1": -0.03, "Si2": 0.41, "Si3": 0.06}, "mean_basin_volumes_Å3": {"Sc": 10.0, "Ni": 11.4, "Si": 13.0}}, "structure": {"cell": {"a": 4.896, "c": 7.539}, "sites": [["Sc", "1a", 0, 0, 0], ["Ni", "6i", 0.5, 0, 0.2501], ["Si", "2c", "1/3", "2/3", 0], ["Si", "2d", "1/3", "2/3", 0.5], ["Si", "2e", 0, 0, 0.3453]], "relaxed_in": "r²SCAN", "starting_structure": "a guess, made by putting other elements into a structure that a learned potential had relaxed, and scaling its cell"}, "ground_state": {"method": "r²SCAN", "program": "our DFT code", "energy_above_hull_meV_per_atom": 56, "magnetic_order": "none"}, "run_times": {"this_property": ["Our DFT code, r²SCAN single point with Bader charges (13 atoms, 700 k-points): 40 s on 4 vCPUs (AMD EPYC)."]}}